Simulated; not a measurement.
{"material": "I4/mmm La₂BiO₂(103) on Fm-3m Li₂S(110)", "family": "metals on semiconductors and insulators", "design": {"substrate": "Li2S", "film": "La2BiO2", "fit": 1}, "method": "One abrupt interface between two stoichiometric slabs in vacuum, at 0 K, with the film strained to the substrate. Indices are on the axes of each space group's standard setting. Each crystal was relaxed beforehand in r²SCAN+rVV10 in VASP. The learned potential PET-MAD ranked its faces and endings, and with D3 chose the arrangement, and but for magnetic metals and some other magnets set the film's thinning and inner displacements and each slab's far face, which DFT holds as they are. r²SCAN+rVV10 in our DFT code (PAW, 480 eV, dipole correction) relaxed up to 6 Å on each side of the interface, and the same atoms of each slab alone, for up to three pairs of endings. The values are those of the pair with the highest work of separation less the cost of its two cuts, which is the potential's less what the bare slabs gain in DFT. Band edges are those of the unstrained bulk crystals in HSE06, plus any spin–orbit shift from r²SCAN in VASP, lined up by the atoms' potentials in each slab's middle, and followed to the interface along any field there.", "check_against_measurements": {"summary": "The barriers were compared with published measurements on 249 pairs, whatever face was measured and with a pair's two barriers related by its measured gap, and were 0.45 eV off for electrons and 0.53 for holes (root mean square), with the largest misses on wide gaps. Their differences between two substrates under one metal beat predicting none, though for electrons only narrowly without the gaps of over 5 eV, but those between two metals on one substrate didn't: they were 0.44 eV off against 0.38, though 70% of those measured at 0.2 eV or more had the right sign. The works were compared with those of 62 pairs, mostly from liquid drops on ceramics or glass and then raised by 28% (the median by which the solid metals' calculated surface energies exceed their liquids' measured surface tensions), and were 0.76 J/m² too high on average, most of all on nitrides, SiC and diamond, and their differences were worse than predicting none (1.04 against 0.54 J/m²). The dipole is unchecked. Where two metals' barriers were calculated to differ by 0.65 eV or more, the measured difference was typically a third of that, so a ranking of metals is the calculation's, and may not hold in real contacts. The 25 electron barriers that were calculated at 0.6 eV or less, with 1.5 eV or more for holes, were 0.5 eV too low on average. About a fifth of the library was added after this comparison: most of its magnets, ordered alloys and semimetals, every crystal of over 24 atoms, and those with Pr, Nd or a noble gas. Eleven electron barriers with those metals, seven of them Cr's, were then 0.77 eV off, or 0.43 without Cr on BN, which was 2.2 eV too low. Three more were stopped unfinished.", "properties": {"electron barrier": {"bar": "missed, with an error in a change of substrate of 0.63 eV, against a bar of 0.40 and 1.31 for predicting no change", "least_change_taken_as_resolved": "0.65 eV"}, "hole barrier": {"bar": "missed, with an error in a change of substrate of 0.80 eV, against a bar of 0.40 and 1.71 for predicting no change", "least_change_taken_as_resolved": "0.8 eV"}}, "failed": {"a barrier's change between two metals on one substrate": "an error of 0.44 eV, against a bar of 0.40 and 0.38 for predicting no change", "work of separation": "an error in a change of 1.04 J/m², against a bar of 0.45 and 0.54 for predicting no change"}}, "known_limit": "Against measurements of liquid metals on crystals with a gap, this method's works of separation did worse than predicting no change. They are those of ideal, clean faces, and can be many times the measured ones, above all on diamond, SiC and nitrides. Our DFT code often warns that a k-mesh, which is shifted off Γ, lacks the crystal's symmetry. For 107 bulk crystals with that warning, the HSE06 gaps were within 0.1 eV of VASP's. Its effect on the slabs is untested.", "warnings": ["Nothing tests how far the two crystals would react in time, or whether this interface could be grown. Other faces, endings or oxygen contents can give very different values."], "substrate": {"formula": "Li2S", "space_group": "Fm-3m", "lattice_lengths_A": [5.66, 5.66, 5.66], "face": "(110)", "cells_in_the_ending": 1, "outer_planes_before_relaxing": "Li₂S, Li₂S at 2.0 Å", "on_the_relaxed_bare_face": "each element's outermost atom lies at a depth of 0.0 Å for S and 0.1 Å for Li", "hse06_gap_eV": 4.32, "r2scan_rvv10_gap_without_spin_orbit_coupling_eV": 3.8, "spin_orbit_coupling_included": false, "bare_ionisation_energy_eV": 6.12, "bare_electron_affinity_eV": 1.8}, "film": {"formula": "La2BiO2", "space_group": "I4/mmm", "lattice_lengths_A": [4.058, 4.058, 14.129], "face": "(103)", "cells_in_the_ending": 1, "outer_planes_before_relaxing": "O, La₂Bi at 0.8 Å, O at 1.5 Å", "on_the_relaxed_bare_face": "each element's outermost atom lies at a depth of 0.0 Å for O, 0.6 Å for La and 0.6 Å for Bi", "note": "The lattice lengths are the unstrained crystal's, and the bare levels the strained film's.", "bare_work_function_eV": 3.46}, "fit": "3 cells of La₂BiO₂(103) on 5 of Li₂S(110), with [31-1] along [1-11], in 113.3 Å² and 195 atoms; the film is strained by +3.8% and −3.8% in the plane and +0.2% along its normal", "values": {"electron_barrier_eV": 1.77, "hole_barrier_eV": 2.56, "work_of_separation_J_per_m2": 0.68, "shortest_distance_across_A": 1.91, "interface_dipole_eV": -0.1}, "standard_errors": {}, "definitions": {"electron_barrier_eV": "The substrate's conduction edge less the Fermi level.", "hole_barrier_eV": "The Fermi level less the substrate's valence edge.", "work_of_separation_J_per_m2": "The energy to part the interface into two relaxed slabs, with the film still strained.", "shortest_distance_across_A": "The shortest distance between an atom of the substrate and one of the film.", "interface_dipole_eV": "How far joining raises the film's levels against the substrate's, from where a common vacuum level puts them."}, "search": ["the learned potential PET-MAD, with D3's dispersion, relaxed 32 placings, and has a work of separation of 0.76 J/m² for this one", "Li₂S ends, before relaxing and in one cell of its face, in Li₂S, Li₂S at 2.0 Å", "La₂BiO₂ ends, before relaxing and in one cell of its face, in O, La₂Bi at 0.8 Å, O at 1.5 Å"], "other_endings": [], "bonding": "shortest distance across 1.91 Å (O–Li, the film's atom first); contacts within 1.17 times their covalent radii and 0.7 Å of both atoms' shortest: O–Li 1.8 per nm² at 1.91–1.92 Å, Bi–Li 2.6 per nm² at 2.91–3.19 Å, La–S 3.5 per nm² at 2.94–3.12 Å, La–Li 3.5 per nm² at 3.40–3.73 Å", "structure": {"cell_A": [[-8.004, 5.66, 0.0], [-4.002, -11.32, 0.0], [0.0, 0.0, 43.2]], "symbols": "Li Li S Li Li S Li Li S Li Li S Li Li S Li Li S Li Li S Li Li S Li Li S Li Li S Li Li S Li Li S Li Li S Li Li S Li Li S Li Li S Li Li S Li Li S Li Li S Li Li S Li Li S Li Li S Li Li S Li Li S Li Li S Li Li S Li Li S Li Li S Li Li S Li Li S Li Li S Li Li S Li Li S Li Li S Li Li S Li Li S Li Li S Li Li S Li Li S Li Li S Li Li S Li Li S Li Li S Li Li S Li Li S O La Bi La O O La Bi La O O La Bi La O O La Bi La O O La Bi La O O La Bi La O O La Bi La O O La Bi La O O La Bi La O O La Bi La O O La Bi La O O La Bi La O", "substrate_atoms": 135, "positions_from_the_learned_potential_A": [[-6.0, -4.4, 7.22], [-6.0, -1.27, 7.22], [-8.0, -5.66, 7.15], [-8.0, -1.4, 9.13], [-8.0, -4.26, 9.13], [-6.0, -2.83, 9.08], [-6.0, -4.25, 11.11], [-6.0, -1.41, 11.11], [-4.0, -5.66, 11.13], [-4.0, -1.41, 13.11], [-8.0, -4.24, 13.11], [-6.0, -2.83, 13.11], [-6.0, -4.24, 15.11], [-6.0, -1.41, 15.11], [-8.0, -5.66, 15.11], [-8.0, -1.41, 17.11], [-4.0, -4.24, 17.11], [-6.0, -2.83, 17.11], [-5.99, -4.27, 19.07], [-5.98, -1.42, 19.06], [-8.02, -5.66, 19.1], [-7.98, -1.5, 20.94], [-7.97, -4.22, 21.04], [-5.96, -2.92, 21.09], [-5.98, -4.31, 23.24], [-5.86, -1.42, 22.87], [-8.08, -5.48, 23.08], [-6.0, 1.26, 7.22], [-10.0, -6.92, 7.22], [-8.0, 0.0, 7.15], [-8.0, 4.26, 9.13], [-8.0, 1.4, 9.13], [-6.0, 2.83, 9.08], [-6.0, 1.41, 11.11], [-10.0, -7.07, 11.11], [-4.0, 0.0, 11.13], [-8.0, -7.07, 13.11], [-8.0, 1.41, 13.11], [-6.0, 2.83, 13.11], [-6.0, 1.41, 15.11], [-6.0, 4.24, 15.11], [-8.0, 0.0, 15.11], [-8.0, 4.24, 17.11], [-4.0, 1.41, 17.11], [-6.0, 2.83, 17.11], [-6.0, 1.42, 19.08], [-6.0, 4.24, 19.11], [-7.98, -0.0, 19.07], [-7.95, 4.27, 21.11], [-7.91, 1.42, 21.01], [-6.02, 2.88, 21.23], [-6.0, 1.26, 22.99], [-10.12, -6.8, 23.51], [-7.88, -0.19, 22.88], [-2.0, -4.4, 7.22], [-2.0, -1.27, 7.22], [-4.0, -5.66, 7.15], [-4.0, -1.4, 9.13], [-4.0, -4.26, 9.13], [-2.0, -2.83, 9.08], [-2.0, -4.25, 11.11], [-2.0, -1.41, 11.11], [-8.0, 0.0, 11.13], [-8.0, 4.24, 13.11], [-4.0, -4.24, 13.11], [-2.0, -2.83, 13.11], [-2.0, -4.24, 15.11], [-2.0, -1.41, 15.11], [-4.0, -5.66, 15.11], [-4.0, -1.41, 17.11], [-8.0, 1.41, 17.11], [-2.0, -2.83, 17.11], [-2.0, -4.27, 19.07], [-1.98, -1.42, 19.08], [-4.0, -5.67, 19.14], [-4.0, -1.5, 20.95], [-4.02, -4.3, 21.13], [-1.97, -2.9, 21.12], [-1.9, -4.71, 22.66], [-2.03, -1.21, 22.73], [-3.91, -5.72, 23.33], [-2.0, 1.26, 7.22], [-6.0, -6.92, 7.22], [-4.0, 0.0, 7.15], [-8.0, -7.06, 9.13], [-4.0, 1.4, 9.13], [-6.0, -8.49, 9.08], [-2.0, 1.41, 11.11], [-6.0, -7.07, 11.11], [-12.0, -5.66, 11.13], [-4.0, -7.07, 13.11], [-4.0, 1.41, 13.11], [-6.0, -8.49, 13.11], [-2.0, 1.41, 15.11], [-6.0, -7.07, 15.11], [-4.0, 0.0, 15.11], [-8.0, -7.07, 17.11], [-4.0, -9.9, 17.11], [-6.0, -8.49, 17.11], [-6.02, -9.88, 19.07], [-6.02, -7.06, 19.11], [-4.0, 0.01, 19.09], [-8.08, -7.0, 21.15], [-4.02, 1.49, 21.02], [-6.06, -8.39, 21.16], [-2.18, 1.49, 23.11], [-6.17, -7.01, 23.22], [-4.0, -0.05, 22.87], [-10.0, -4.4, 7.22], [-10.0, -1.27, 7.22], [-12.0, -5.66, 7.15], [-4.0, -7.06, 9.13], [-4.0, -9.92, 9.13], [-10.0, -2.83, 9.08], [-10.01, -4.25, 11.11], [-10.0, -1.41, 11.11], [-8.0, -5.66, 11.13], [-8.0, -1.41, 13.11], [-4.0, -9.9, 13.11], [-10.01, -2.83, 13.11], [-10.01, -4.24, 15.11], [-10.01, -1.41, 15.11], [0.0, 0.0, 15.11], [-4.0, -7.07, 17.11], [-8.0, -4.24, 17.11], [-10.01, -2.83, 17.11], [-10.02, -4.26, 19.07], [-10.02, -1.41, 19.06], [-0.02, 0.0, 19.11], [-4.0, -7.06, 21.19], [-4.14, -9.83, 21.02], [-10.03, -2.81, 21.03], [-10.12, -4.41, 22.64], [-9.65, -1.74, 23.18], [-4.16, -11.17, 23.03], [-10.61, -6.51, 36.05], [-8.51, -7.28, 35.27], [-2.33, 0.98, 35.36], [-8.12, 3.23, 35.34], [-6.04, 2.46, 34.52], [-8.13, -7.44, 32.99], [-3.33, -0.72, 32.26], [-7.85, 5.53, 32.28], [-5.65, 2.3, 32.15], [-3.54, 1.48, 31.43], [-2.82, -0.93, 29.95], [-0.72, -1.73, 29.31], [-9.16, -6.48, 29.08], [-3.02, 1.27, 29.13], [-0.93, 0.45, 28.4], [-8.38, 3.73, 26.99], [-6.23, 2.87, 26.47], [-6.78, -8.55, 25.82], [-0.44, 0.18, 26.05], [-10.29, -6.45, 25.4], [-7.94, 1.04, 36.05], [-5.84, 0.26, 35.27], [-3.66, -2.79, 35.36], [-9.46, -0.54, 35.34], [-7.37, -1.31, 34.52], [-5.46, 0.1, 32.99], [-4.66, -4.49, 32.26], [-9.19, 1.76, 32.28], [-6.98, -1.48, 32.15], [-4.87, -2.29, 31.43], [-4.2, -4.74, 29.92], [-2.11, -5.57, 29.15], [-6.51, 0.35, 28.95], [-4.34, -2.51, 29.16], [-2.24, -3.36, 28.39], [-9.84, -0.02, 26.69], [-7.8, -0.74, 25.76], [-4.17, -0.07, 25.89], [-1.9, -3.45, 26.13], [-7.8, 1.54, 25.47], [-9.28, -2.74, 36.05], [-7.18, -3.51, 35.27], [-5.0, -6.56, 35.36], [-10.79, -4.32, 35.34], [-8.71, -5.09, 34.52], [-6.8, -3.67, 32.99], [-6.0, -8.27, 32.26], [-10.52, -2.01, 32.28], [-8.32, -5.25, 32.15], [-6.21, -6.06, 31.43], [-5.53, -8.47, 29.91], [-3.41, -9.3, 29.14], [-7.76, -3.14, 28.78], [-5.78, -6.29, 29.08], [-3.67, -7.11, 28.28], [-11.01, -3.84, 26.73], [-8.94, -4.6, 25.81], [-5.71, -3.77, 26.33], [-3.41, -7.29, 25.95], [-9.4, -2.38, 24.96]], "relaxed_positions_A": [[-6.0, -4.4, 7.22], [-6.0, -1.27, 7.22], [-8.0, -5.66, 7.15], [-8.0, -1.4, 9.13], [-8.0, -4.26, 9.13], [-6.0, -2.83, 9.08], [-6.0, -4.25, 11.11], [-6.0, -1.41, 11.11], [-4.0, -5.66, 11.13], [-4.0, -1.41, 13.11], [-8.0, -4.24, 13.11], [-6.0, -2.83, 13.11], [-6.0, -4.24, 15.11], [-6.0, -1.41, 15.11], [-8.0, -5.66, 15.11], [-8.0, -1.41, 17.11], [-4.0, -4.24, 17.11], [-6.0, -2.83, 17.11], [-5.99, -4.27, 19.1], [-5.98, -1.42, 19.09], [-8.01, -5.66, 19.12], [-7.95, -1.5, 21.01], [-7.96, -4.22, 21.1], [-5.94, -2.9, 21.11], [-5.9, -4.3, 23.24], [-5.81, -1.5, 23.07], [-8.06, -5.43, 23.15], [-6.0, 1.26, 7.22], [-10.0, -6.92, 7.22], [-8.0, 0.0, 7.15], [-8.0, 4.26, 9.13], [-8.0, 1.4, 9.13], [-6.0, 2.83, 9.08], [-6.0, 1.41, 11.11], [-10.0, -7.07, 11.11], [-4.0, 0.0, 11.13], [-8.0, -7.07, 13.11], [-8.0, 1.41, 13.11], [-6.0, 2.83, 13.11], [-6.0, 1.41, 15.11], [-6.0, 4.24, 15.11], [-8.0, 0.0, 15.11], [-8.0, 4.24, 17.11], [-4.0, 1.41, 17.11], [-6.0, 2.83, 17.11], [-5.99, 1.43, 19.12], [-6.0, 4.24, 19.15], [-7.98, -0.01, 19.09], [-7.94, 4.27, 21.18], [-7.89, 1.41, 21.07], [-6.0, 2.87, 21.24], [-5.98, 1.26, 23.1], [-10.08, -6.72, 23.64], [-7.87, -0.18, 22.93], [-2.0, -4.4, 7.22], [-2.0, -1.27, 7.22], [-4.0, -5.66, 7.15], [-4.0, -1.4, 9.13], [-4.0, -4.26, 9.13], [-2.0, -2.83, 9.08], [-2.0, -4.25, 11.11], [-2.0, -1.41, 11.11], [-8.0, 0.0, 11.13], [-8.0, 4.24, 13.11], [-4.0, -4.24, 13.11], [-2.0, -2.83, 13.11], [-2.0, -4.24, 15.11], [-2.0, -1.41, 15.11], [-4.0, -5.66, 15.11], [-4.0, -1.41, 17.11], [-8.0, 1.41, 17.11], [-2.0, -2.83, 17.11], [-2.0, -4.26, 19.11], [-1.98, -1.42, 19.11], [-3.99, -5.67, 19.13], [-4.02, -1.44, 21.02], [-4.01, -4.31, 21.16], [-1.96, -2.89, 21.16], [-1.9, -4.7, 22.73], [-2.07, -1.19, 22.8], [-3.87, -5.83, 23.27], [-2.0, 1.26, 7.22], [-6.0, -6.92, 7.22], [-4.0, 0.0, 7.15], [-8.0, -7.06, 9.13], [-4.0, 1.4, 9.13], [-6.0, -8.49, 9.08], [-2.0, 1.41, 11.11], [-6.0, -7.07, 11.11], [-12.0, -5.66, 11.13], [-4.0, -7.07, 13.11], [-4.0, 1.41, 13.11], [-6.0, -8.49, 13.11], [-2.0, 1.41, 15.11], [-6.0, -7.07, 15.11], [-4.0, 0.0, 15.11], [-8.0, -7.07, 17.11], [-4.0, -9.9, 17.11], [-6.0, -8.49, 17.11], [-6.03, -9.88, 19.12], [-6.02, -7.07, 19.16], [-3.99, 0.0, 19.08], [-8.07, -7.0, 21.25], [-4.0, 1.46, 21.09], [-6.07, -8.4, 21.2], [-2.24, 1.54, 23.27], [-6.16, -6.99, 23.4], [-4.0, -0.02, 22.95], [-10.0, -4.4, 7.22], [-10.0, -1.27, 7.22], [-12.0, -5.66, 7.15], [-4.0, -7.06, 9.13], [-4.0, -9.92, 9.13], [-10.0, -2.83, 9.08], [-10.01, -4.25, 11.11], [-10.0, -1.41, 11.11], [-8.0, -5.66, 11.13], [-8.0, -1.41, 13.11], [-4.0, -9.9, 13.11], [-10.01, -2.83, 13.11], [-10.01, -4.24, 15.11], [-10.01, -1.41, 15.11], [0.0, 0.0, 15.11], [-4.0, -7.07, 17.11], [-8.0, -4.24, 17.11], [-10.01, -2.83, 17.11], [-10.01, -4.26, 19.11], [-10.02, -1.42, 19.1], [-0.02, 0.0, 19.13], [-4.0, -7.1, 21.23], [-4.16, -9.84, 21.09], [-10.02, -2.84, 21.06], [-10.12, -4.34, 22.78], [-9.66, -1.71, 23.25], [-4.18, -11.17, 23.1], [-10.65, -6.49, 36.17], [-8.56, -7.26, 35.39], [-2.37, 1.0, 35.48], [-8.17, 3.25, 35.46], [-6.08, 2.48, 34.64], [-8.18, -7.42, 33.11], [-3.37, -0.7, 32.38], [-7.9, 5.55, 32.4], [-5.69, 2.32, 32.27], [-3.58, 1.5, 31.55], [-2.9, -0.92, 30.04], [-0.79, -1.69, 29.39], [-9.25, -6.31, 29.19], [-3.08, 1.29, 29.21], [-0.97, 0.48, 28.51], [-8.37, 3.79, 27.08], [-6.2, 2.94, 26.52], [-6.74, -8.28, 26.04], [-0.47, 0.26, 26.15], [-10.28, -6.33, 25.51], [-7.98, 1.06, 36.17], [-5.89, 0.28, 35.39], [-3.71, -2.77, 35.48], [-9.5, -0.52, 35.46], [-7.42, -1.3, 34.64], [-5.51, 0.12, 33.11], [-4.71, -4.47, 32.38], [-9.23, 1.78, 32.4], [-7.03, -1.46, 32.27], [-4.92, -2.27, 31.55], [-4.25, -4.71, 29.99], [-2.15, -5.53, 29.24], [-6.56, 0.47, 29.09], [-4.46, -2.5, 29.24], [-2.3, -3.32, 28.49], [-9.84, 0.03, 26.78], [-7.81, -0.7, 25.83], [-4.45, -0.31, 26.32], [-1.89, -3.4, 26.22], [-7.75, 1.61, 25.52], [-9.32, -2.72, 36.17], [-7.22, -3.49, 35.39], [-5.04, -6.54, 35.48], [-10.83, -4.3, 35.46], [-8.75, -5.07, 34.64], [-6.84, -3.65, 33.11], [-6.04, -8.25, 32.38], [-10.56, -1.99, 32.4], [-8.36, -5.23, 32.27], [-6.25, -6.04, 31.55], [-5.6, -8.42, 30.02], [-3.48, -9.22, 29.23], [-8.03, -3.32, 29.15], [-5.82, -6.26, 29.19], [-3.7, -7.04, 28.37], [-11.02, -3.79, 26.81], [-8.89, -4.53, 25.94], [-5.4, -3.29, 25.93], [-3.41, -7.25, 26.01], [-9.4, -2.37, 25.03]], "largest_force_eV_per_A": 0.068}, "run_times": ["structure search with the learned potential PET-MAD and D3 (195 atoms): 268 s on 16 vCPUs (Intel Xeon).", "r²SCAN+rVV10 potentials and edges of a bulk crystal in our DFT code (3 atoms): 6 s on 16 vCPUs (AMD EPYC).", "HSE06 band edges of a bulk crystal in our DFT code (3 atoms): 5 s on 16 vCPUs (AMD EPYC).", "r²SCAN+rVV10 relaxation of a slab in our DFT code, 3 runs (60 to 195 atoms): 52 to 1,172 s each on 16 vCPUs (Intel Xeon).", "r²SCAN+rVV10 single point of a slab in our DFT code (195 atoms): 136 s on 60 vCPUs (AMD EPYC).", "r²SCAN+rVV10 single point of a slab in our DFT code, 2 runs (60 to 135 atoms): 78 to 174 s each on 16 vCPUs (Intel Xeon)."]}